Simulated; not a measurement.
{"capacitor": "A film of monoclinic (P2₁/c) HfO₂ (001), 8 cation planes thick, at the polar bulk's lattice, between Ta-ended TaN(111) electrodes", "model": "It's a periodic stack at 0 K, which starts as one domain with abrupt, coherent interfaces, though the search may move their outermost anions. One slab of the electrode joins the film's top to the next image's bottom, which shorts the capacitor. The cell's area is 78.5 Å², each plane has 6 of the film's cations, and the electrodes are strained onto it. Below, the bulk is a crystal that is held at the film's lattice in the plane, and relaxed across it. Unless a change is named, the film starts stoichiometric, with each face ending in half of a plane of O, one for each outermost cation. Its twofold axis lies in the plane, along the polar bulk's long axis, and is listed first. Polarisation is counted from the cubic fluorite's, with every O kept between its two planes of cations.", "method": "Plane-wave PAW DFT in VASP 6.6.1 at 520 eV, with 2 irreducible k-points, Gaussian smearing of 0.15 eV and no spin. For each face the learned potential PET-MAD proposed structures, from a basin-hopping search of the registry and the outermost atoms' places, at one orientation of the electrode. Where it found several low ones, they were ranked by three DFT steps each, in a film of 6 cation planes whose middle was held as in the bulk. The whole stack's atoms and its third cell vector were then relaxed in r²SCAN+rVV10, with PET-MAD proposing the steps. Every other method is a single point on that structure. A barrier is the distance from the Fermi level to the film's band edge, extrapolated to its outermost cations along the straight line of the electrostatic potential at its middle's atoms, whose slope is the field. In a polar (001) fluorite that line is fitted with a tail from each face, which falls to 31% a plane, so its field is the one that the middle would have without the faces' distortions. r²SCAN+rVV10's edges are those of a crystal that repeats the film's middle, on a Γ-centred mesh and without spin–orbit coupling. Each other method's edges are those, moved by its difference from r²SCAN+rVV10 in the bulk. r²SCAN+rVV10, PBEsol, LDA and RPBE, whose gaps are too small, are each self-consistent in the whole stack, as is TASK, whose gap is wider. The values with HSE06's edges keep r²SCAN+rVV10's potential and Fermi level in the stack. The polarisation is the Berry phase of the crystal that repeats the middle, and the displacement field adds the electrons' response to the film's field, by PBEsol's optical permittivity. A layer's offset is null where it lacks a fifth or more of the bulk's anions. A contact is a pair within 1.2 times the sum of its covalent radii, and isn't a bond where anions lie between two metals.", "known_errors": "These ideal interfaces miss our marks against measured ones, which are rough, oxidised and full of defects. Our 52 barriers with HSE06's edges are a mean of 0.6 eV (28%) off, counting three that we couldn't calculate as wholly wrong, and their changes between electrodes 0.47 eV (94%), with 71% of signs right. In GaN the Fermi level always came out too near the valence band, by up to 1.2 eV. In our own tests, HSE06 in the whole stack differed from its edges alone by a mean of 0.15 eV, and by up to 0.7 (25%). An electrode twice as thick moved two stacks' barriers by up to 0.07 eV (3%), and Quantum ESPRESSO matched VASP's PBEsol barriers to a mean of 0.01 eV (under 1%). These energies have no measured values to be checked against. Faces of nearly the same energy can have very different barriers, and the search can miss a lower one. Between HfO₂, Hf₀.₅Zr₀.₅O₂ and ZrO₂ on one electrode, beyond the usual shift between those films, 30% of the barriers differed by over 0.25 eV (14% of their mean), and the worst by 2.5 eV, which can reverse the change on switching. So such a difference may come from the face that was found, and not from the film or electrode.", "numerical_checks": "The relaxation took 7 DFT points, and left a largest force of 0.023 eV/Å. A single point with spin, repeated with a tighter tolerance as it hadn't settled, ended with no moment over 0.05 µB. A finer k-mesh moves PBEsol's barriers by up to 0.020 eV (0.5% of its gap), and the voltage across the film from 0.002 to 0.002 V.", "the_film's_bulk": {"lattice": "held at the film's in the plane", "atoms_in_its_cell": 12, "that_cell's_r²SCAN+rVV10_edges_A": [5.221, 5.012, 5.23], "angles_deg": [98.7, 90.0, 90.0], "gaps_eV": {"r²SCAN+rVV10": 4.65, "PBEsol": 4.08, "LDA": 4.0, "RPBE": 4.26, "TASK": 5.51, "HSE06": 5.78}, "the_polar_phase's_r²SCAN+rVV10_polarisation_across_the_film_uC_per_cm2": 54.8, "its_PBEsol_optical_permittivity": 5.0}, "the_electrodes": {"crystal": "rock-salt TaN", "face": "Ta-ended TaN(111)", "r²SCAN+rVV10_bulk_a_b_c_A": [4.387, 4.387, 4.387], "principal_strains_to_fit_the_film_percent": [-2.8, -3.1], "atomic_planes": 7, "atoms_in_its_first_plane": {"Ta": 10}}, "against_the_polar_film": {"about": "Both capacitors have the same atoms and the polar bulk's lattice in the plane, and each has its own lowest interfaces.", "this_film": "It stays monoclinic.", "the_polar_film": "It stays polar, with 111% of the bulk's polarisation across its middle.", "energy_over_the_polar_capacitor_meV_per_formula_unit": {"r²SCAN+rVV10": 3.0, "PBEsol": -17.0, "LDA": -21.0, "RPBE": -10.0, "the_methods_agree_in_sign": "too close to tell", "PBEsol_on_a_finer_k-mesh": -17.0, "r²SCAN+rVV10_with_spin": 3.0}, "the_same_for_the_bulk_crystals_in_that_plane_meV_per_formula_unit": {"r²SCAN+rVV10": -40.0, "PBEsol": -53.0, "LDA": -45.0, "RPBE": -77.0}, "what_the_two_interfaces_and_the_field_add_to_that_difference_J_per_m2": {"r²SCAN+rVV10": 0.42, "PBEsol": 0.35, "LDA": 0.24, "RPBE": 0.65}}, "the_film": {"outcome": "It stays monoclinic.", "between_the_outermost_cation_planes_A": 18.08, "barriers_at_the_bottom_and_top_eV": {"HSE06's edges on r²SCAN+rVV10's line-up": {"for_electrons": [1.08, 1.08], "for_holes": [4.67, 4.67]}, "r²SCAN+rVV10": {"for_electrons": [0.68, 0.68], "for_holes": [3.94, 3.94]}, "PBEsol": {"for_electrons": [0.49, 0.49], "for_holes": [3.56, 3.56]}, "LDA": {"for_electrons": [0.43, 0.43], "for_holes": [3.53, 3.53]}, "RPBE": {"for_electrons": [0.6, 0.6], "for_holes": [3.62, 3.62]}, "TASK": {"for_electrons": [1.03, 1.03], "for_holes": [4.44, 4.44]}, "PBEsol_on_a_finer_k-mesh": {"for_electrons": [0.51, 0.51], "for_holes": [3.54, 3.54]}}, "upward_field_in_the_film_MV_per_cm": {"r²SCAN+rVV10": 0.0, "PBEsol": 0.0, "LDA": 0.0, "RPBE": 0.0, "TASK": 0.0}, "r²SCAN+rVV10_in_the_middle": {"upward_polarisation_of_its_structure_at_no_field_uC_per_cm2": 0.0, "upward_displacement_field_uC_per_cm2": 0.0, "strain_across_the_film_percent": 0.2}, "r²SCAN+rVV10_cation_planes_from_the_bottom": {"height_A": [0.0, 2.56, 5.15, 7.74, 10.33, 12.92, 15.51, 18.08], "cations'_offset_above_their_layer's_anions_A": [null, 0.02, 0.0, 0.0, 0.0, 0.0, -0.01, null], "that_offset_in_the_bulk_A": [0.0, 0.0, 0.0, 0.0, 0.0, 0.0, 0.0, 0.0], "states_at_the_Fermi_level_per_eV_and_cation": [0.16, 0.0068, 0.00064, 6.2e-05, 6.3e-05, 0.00064, 0.0069, 0.16], "cations'_mean_Bader_charge_e": [2.17, 2.64, 2.64, 2.64, 2.64, 2.64, 2.64, 2.17]}, "r²SCAN+rVV10_interfaces": {"bottom": {"outermost_cations_to_the_electrode's_first_plane_A": 2.59, "that_plane's_buckling_A": 0.45, "outermost_non-metals'_heights_beyond_those_cations_A": {"O": [0.29, 0.37, 1.09, 1.17, 1.33, 1.38]}, "contacts_from_the_film_to_the_electrode": [{"pair": "O–Ta", "per_nm2": 19.1, "shortest_and_mean_A": [2.07, 2.22]}, {"pair": "Hf–Ta", "per_nm2": 29.3, "shortest_and_mean_A": [2.8, 3.33]}], "the_film_is_reconstructed_here": "Its atoms under the outermost cations lie up to 0.6 Å from the bulk's sites.", "Bader_charge_of_the_electrode's_nearer_half_e_per_nm2": 3.81, "outermost_non-metals'_mean_Bader_charges_e": {"O": -1.33}, "search": "PET-MAD relaxed 192 structures, and DFT tried 4. In J/m² over the chosen one they had 0.00, 0.05, 0.21, 0.10 in r²SCAN+rVV10, roughly, and 0.00, 0.01, 0.07, 0.13 on PET-MAD."}, "top": {"outermost_cations_to_the_electrode's_first_plane_A": 2.59, "that_plane's_buckling_A": 0.45, "outermost_non-metals'_heights_beyond_those_cations_A": {"O": [0.29, 0.37, 1.09, 1.17, 1.33, 1.38]}, "contacts_from_the_film_to_the_electrode": [{"pair": "O–Ta", "per_nm2": 19.1, "shortest_and_mean_A": [2.07, 2.22]}, {"pair": "Hf–Ta", "per_nm2": 29.3, "shortest_and_mean_A": [2.8, 3.33]}], "the_film_is_reconstructed_here": "Its atoms under the outermost cations lie up to 0.6 Å from the bulk's sites.", "Bader_charge_of_the_electrode's_nearer_half_e_per_nm2": 3.81, "outermost_non-metals'_mean_Bader_charges_e": {"O": -1.33}, "search": "PET-MAD relaxed 192 structures, and DFT tried 4. In J/m² over the chosen one they had 0.09, 0.00, 0.03, 0.16 in r²SCAN+rVV10, roughly, and -0.00, 0.00, 0.00, 0.10 on PET-MAD."}}, "r²SCAN+rVV10_structure": {"formula": "O96Hf48Ta40N30", "cell_A": [[5.221, 0.0, 0.0], [0.0, 15.035, 0.0], [-1.53, 0.039, 31.267]], "only_these_atoms_are_printed": "those from 0.7 Å inside the outermost cations' planes to 3.7 Å outside", "atoms_x_y_z_A": "Ta 1.92 12.14 -2.80; Ta 4.43 4.60 -2.78; Ta 4.53 10.64 -2.72; Ta 1.79 3.21 -2.62; Ta 4.42 1.72 -2.61; Ta 1.92 6.13 -2.59; Ta 1.87 0.19 -2.55; Ta 4.55 7.65 -2.46; Ta 4.51 13.52 -2.44; Ta 2.03 9.18 -2.36; O 3.67 5.93 -1.38; O 3.56 3.24 -1.33; O 1.02 1.73 -1.17; O 3.43 0.70 -1.09; O 4.37 13.41 -0.37; O 4.75 7.85 -0.29; Hf 0.27 5.44 -0.22; O 1.94 9.11 -0.16; Hf 0.01 9.85 -0.13; Hf 0.12 0.08 -0.03; Hf 2.70 12.34 0.00; Hf 2.78 7.28 0.09; Hf 2.64 2.25 0.29; O 1.49 3.97 0.53; O 1.71 14.03 0.57; O 3.39 5.76 17.51; O 3.60 0.79 17.55; Hf 2.46 2.51 17.78; Hf 2.32 12.52 17.99; Hf 2.40 7.46 18.08; Hf 4.98 4.68 18.11; Hf 5.09 9.95 18.21; O 3.16 10.68 18.23; Hf 4.83 14.36 18.30; O 0.35 11.94 18.37; O 0.72 6.39 18.45; O 1.66 4.06 19.17; O 4.08 3.03 19.25; O 1.54 1.52 19.41; O 1.43 13.87 19.45; Ta 3.07 10.62 20.43; Ta 0.59 6.28 20.52; Ta 0.55 12.15 20.54; Ta 3.23 4.57 20.63; Ta 3.18 13.67 20.66; Ta 0.67 3.04 20.69; Ta 3.31 1.55 20.69; Ta 0.57 9.16 20.80; Ta 0.66 0.16 20.86; Ta 3.18 7.65 20.88"}}, "notes_on_the_results": {"doubts": ["In the capacitor that it's compared with, the bottom electrode's plane 2, counted from the film, rearranged, with atoms 0.8 Å (rms) from its crystal's sites.", "In the capacitor that it's compared with, the top electrode's plane 1, counted from the film, slid over the next by 1.7 Å, out of its crystal's stacking."]}, "run_times": ["r²SCAN+rVV10 relaxation of the film's bulk crystal in VASP, 2 runs (12 atoms): 678 to 857 s each on 32 vCPUs (AMD EPYC).", "r²SCAN+rVV10, PBEsol, LDA, RPBE, TASK band edges of the film's bulk crystal in VASP, 2 runs (12 atoms): 100 to 106 s each on 32 vCPUs (AMD EPYC).", "HSE06 band edges of the film's bulk crystal in VASP, 2 runs (12 atoms): 1,671 to 2,133 s each on 32 vCPUs (AMD EPYC).", "r²SCAN+rVV10 Berry phases and PBEsol optical permittivity of the film's bulk crystal in VASP (12 atoms): 1,045 s on 32 vCPUs (AMD EPYC).", "r²SCAN+rVV10 relaxation of an electrode's bulk crystal in VASP (8 atoms): 528 s on 16 vCPUs (AMD EPYC).", "search for an interface's structure with the learned potential PET-MAD, 4 runs (142 atoms): 573 to 989 s each on 32 vCPUs (AMD EPYC, Intel Xeon).", "first relaxation of a capacitor with the learned potential PET-MAD, 16 runs (178 to 214 atoms): 23 to 40 s each on 8 vCPUs (AMD EPYC, Intel Xeon).", "r²SCAN+rVV10 relaxation of a capacitor in VASP, with steps from PET-MAD, 19 runs (178 to 214 atoms): 1,847 to 7,253 s each on 32 vCPUs (AMD EPYC, Intel Xeon).", "r²SCAN+rVV10 single point of a capacitor in VASP, with Bader charges by critic2, 2 runs (214 atoms): 1,519 to 1,584 s each on 32 vCPUs (AMD EPYC, Intel Xeon).", "PBEsol, LDA, RPBE single points of a capacitor in VASP, 2 runs (214 atoms): 2,129 to 2,473 s each on 32 vCPUs (AMD EPYC).", "PBEsol single point of a capacitor in VASP, 2 runs (214 atoms): 1,409 to 1,935 s each on 32 vCPUs (AMD EPYC, Intel Xeon).", "r²SCAN+rVV10 single point of a capacitor with spin in VASP, 2 runs (214 atoms): 2,805 to 3,277 s each on 32 vCPUs (AMD EPYC, Intel Xeon).", "tighter r²SCAN+rVV10 single point of a capacitor with spin in VASP (214 atoms): 5,989 s on 32 vCPUs (AMD EPYC).", "TASK single point of a capacitor in VASP, 2 runs (214 atoms): 1,664 to 1,723 s each on 32 vCPUs (AMD EPYC, Intel Xeon).", "r²SCAN+rVV10 band edges and Berry phase of a crystal that repeats the film's middle in VASP, 2 runs (12 atoms): 98 to 113 s each on 32 vCPUs (AMD EPYC)."]}